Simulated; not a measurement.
{"formula": "Ba2AgGaS4", "space_group": "P2_1/c", "property": "band gap", "method": {"name": "HSE06, without phonons or spin–orbit coupling, but for the values that name the coupling", "program": "dft", "known_error": "In our tests on 80 compounds of Cu or Ag, HSE06 missed the measured gap by 0.35 eV on average, and was usually too narrow."}, "values": {"band_gap_eV": 2.97, "gap_type": "direct", "valence_top_at": "Γ", "conduction_bottom_at": "Γ", "least_direct_gap_eV": 2.97, "band_gap_with_spin_orbit_eV": 2.96}, "structure": {"cell": {"a": 8.274, "b": 7.074, "c": 14.535, "beta": 106.61}, "sites": [["Ag", "4e", 0.1867, 0.2253, 0.1222], ["Ba", "4e", 0.06, 0.209, 0.3739], ["Ba", "4e", 0.4422, 0.706, 0.1367], ["Ga", "4e", 0.3062, 0.731, 0.366], ["S", "4e", 0.1228, 0.7404, 0.9582], ["S", "4e", 0.2438, 0.5354, 0.7519], ["S", "4e", 0.2538, 0.0255, 0.7692], ["S", "4e", 0.418, 0.2397, 0.5446]], "relaxed_in": "r²SCAN+rVV10", "starting_structure": "a guess, made by putting other elements into another crystal's structure, and relaxing or resizing it with learned potentials"}, "ground_state": {"method": "r²SCAN+rVV10", "program": "dft", "energy_above_hull_meV_per_atom": 0, "band_gap_eV": 2.38, "magnetic_order": "none"}, "notes_on_the_results": {"notes": ["The gap with spin–orbit coupling is HSE06's, less the 0.01 eV that the coupling takes from the gap in r²SCAN on this structure."]}, "run_times": {"this_property": ["HSE06 single point with band energies (32 atoms, 12 k-points, bands at 6 k-points): 37 s on 32 vCPUs (Intel Xeon).", "r²SCAN single point (32 atoms, 12 k-points): 19 s on 4 vCPUs (AMD EPYC).", "r²SCAN single point (32 atoms, 48 k-points): 17 s on 16 vCPUs (AMD EPYC).", "r²SCAN single point with band energies, 2 runs (32 atoms, 12 k-points): 12 s (bands at 11 k-points) and 45 s (bands at 59 k-points) on 16 vCPUs (AMD EPYC).", "r²SCAN+SOC single point with band energies (32 atoms, 12 k-points, with a search for the band edges over many further k-points): 37 s on 16 vCPUs (AMD EPYC).", "Together these used 51 vCPU-minutes.", "Of these, the runs added for a study of the band edges with spin–orbit coupling (methods run: r²SCAN, r²SCAN+SOC) used 31 vCPU-minutes.", "A calculation may also rest on runs that weren't added for it."]}}